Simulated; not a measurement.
{"material": "Pnma Cr₃C₂(001) on I-42d CdSnAs₂(100)", "family": "metals on semiconductors and insulators", "design": {"substrate": "CdSnAs2", "film": "Cr3C2", "fit": 1}, "method": "One abrupt interface between two stoichiometric slabs in vacuum, at 0 K, with the film strained to the substrate. Indices are on the axes of each space group's standard setting. Each crystal was relaxed beforehand in r²SCAN+rVV10 in VASP. The learned potential PET-MAD ranked its faces and endings, and with D3 chose the arrangement, and but for magnetic metals and some other magnets set the film's thinning and inner displacements and each slab's far face, which DFT holds as they are. r²SCAN+rVV10 in our DFT code (PAW, 480 eV, dipole correction) relaxed up to 6 Å on each side of the interface, and the same atoms of each slab alone, for up to three pairs of endings. The values are those of the pair with the highest work of separation less the cost of its two cuts, which is the potential's less what the bare slabs gain in DFT. Band edges are those of the unstrained bulk crystals in HSE06, plus any spin–orbit shift from r²SCAN in VASP, lined up by the atoms' potentials in each slab's middle, and followed to the interface along any field there.", "check_against_measurements": {"summary": "The barriers were compared with published measurements on 249 pairs, whatever face was measured and with a pair's two barriers related by its measured gap, and were 0.45 eV off for electrons and 0.53 for holes (root mean square), with the largest misses on wide gaps. Their differences between two substrates under one metal beat predicting none, though for electrons only narrowly without the gaps of over 5 eV, but those between two metals on one substrate didn't: they were 0.44 eV off against 0.38, though 70% of those measured at 0.2 eV or more had the right sign. The works were compared with those of 62 pairs, mostly from liquid drops on ceramics or glass and then raised by 28% (the median by which the solid metals' calculated surface energies exceed their liquids' measured surface tensions), and were 0.76 J/m² too high on average, most of all on nitrides, SiC and diamond, and their differences were worse than predicting none (1.04 against 0.54 J/m²). The dipole is unchecked. Where two metals' barriers were calculated to differ by 0.65 eV or more, the measured difference was typically a third of that, so a ranking of metals is the calculation's, and may not hold in real contacts. The 25 electron barriers that were calculated at 0.6 eV or less, with 1.5 eV or more for holes, were 0.5 eV too low on average. About a fifth of the library was added after this comparison: most of its magnets, ordered alloys and semimetals, every crystal of over 24 atoms, and those with Pr, Nd or a noble gas. Eleven electron barriers with those metals, seven of them Cr's, were then 0.77 eV off, or 0.43 without Cr on BN, which was 2.2 eV too low. Three more were stopped unfinished.", "properties": {"electron barrier": {"bar": "missed, with an error in a change of substrate of 0.63 eV, against a bar of 0.40 and 1.31 for predicting no change", "least_change_taken_as_resolved": "0.65 eV"}, "hole barrier": {"bar": "missed, with an error in a change of substrate of 0.80 eV, against a bar of 0.40 and 1.71 for predicting no change", "least_change_taken_as_resolved": "0.8 eV"}}, "failed": {"a barrier's change between two metals on one substrate": "an error of 0.44 eV, against a bar of 0.40 and 0.38 for predicting no change", "work of separation": "an error in a change of 1.04 J/m², against a bar of 0.45 and 0.54 for predicting no change"}}, "warnings": ["Cr₃C₂ is taken to have no magnetic order, and so has no spin here, whether or not r²SCAN would give it a moment.", "Nothing tests how far the two crystals would react in time, or whether this interface could be grown. Other faces, endings or oxygen contents can give very different values."], "caution": "Some of these results are doubtful; see the notes after them.", "substrate": {"formula": "CdSnAs2", "space_group": "I-42d", "lattice_lengths_A": [6.121, 6.121, 11.989], "face": "(100)", "cells_in_the_ending": 1, "outer_planes_before_relaxing": "As₂, Cd₂Sn₂ at 1.5 Å (the cut goes through a plane of As₄, and leaves it partly filled, with As₂)", "on_the_relaxed_bare_face": "each element's outermost atom lies at a depth of 0.0 Å for As, 1.6 Å for Sn and 1.8 Å for Cd", "hse06_gap_eV": 0.19, "r2scan_rvv10_gap_without_spin_orbit_coupling_eV": 0.05, "spin_orbit_coupling_included": true, "bare_ionisation_energy_eV": 4.97, "bare_electron_affinity_eV": 4.78}, "film": {"formula": "Cr3C2", "space_group": "Pnma", "lattice_lengths_A": [5.432, 2.79, 11.383], "face": "(001)", "cells_in_the_ending": 1, "outer_planes_before_relaxing": "Cr, CrC at 0.4 Å, CrC at 1.8 Å, Cr at 2.2 Å", "on_the_relaxed_bare_face": "each element's outermost atom lies at a depth of 0.0 Å for Cr and 0.4 Å for C", "note": "The lattice lengths are the unstrained crystal's, and the bare levels the strained film's.", "bare_work_function_eV": 4.86}, "fit": "5 cells of Cr₃C₂(001) on 1 of CdSnAs₂(100), with [1-10] along [010], in 73.4 Å² and 164 atoms; the film is strained by +0.5% and −3.7% in the plane and +1.6% along its normal", "values": {"electron_barrier_eV": -0.01, "hole_barrier_eV": 0.2, "work_of_separation_J_per_m2": 2.32, "shortest_distance_across_A": 2.39, "interface_dipole_eV": 0.09}, "standard_errors": {"electron_barrier_eV": 0.2, "hole_barrier_eV": 0.2, "interface_dipole_eV": 0.2}, "definitions": {"electron_barrier_eV": "The substrate's conduction edge less the Fermi level.", "hole_barrier_eV": "The Fermi level less the substrate's valence edge.", "work_of_separation_J_per_m2": "The energy to part the interface into two relaxed slabs, with the film still strained.", "shortest_distance_across_A": "The shortest distance between an atom of the substrate and one of the film.", "interface_dipole_eV": "How far joining raises the film's levels against the substrate's, from where a common vacuum level puts them.", "standard_errors": "Rough allowances for tied endings, a field in a slab, charge in r²SCAN's bands or a semimetal's gap on the k-mesh. They aren't statistical, and leave out the method's own error."}, "search": ["the learned potential PET-MAD, with D3's dispersion, relaxed 64 placings of 2 pairs of endings, and has a work of separation of 2.21 J/m² for this one", "CdSnAs₂ ends, before relaxing and in one cell of its face, in As₂, Cd₂Sn₂ at 1.5 Å (the cut goes through a plane of As₄, and leaves it partly filled, with As₂)", "Cr₃C₂ ends, before relaxing and in one cell of its face, in Cr, CrC at 0.4 Å, CrC at 1.8 Å, Cr at 2.2 Å"], "other_endings": ["in the same DFT with Cr₃C₂ ending in CrC, CrC at 0.9 Å, Cr at 2.3 Å, CrC at 2.7 Å, which ranks 0.91 J/m² behind: electron barrier −0.08 eV, hole barrier 0.27 eV, dipole −0.35 eV and work of separation 1.40 J/m², with a bare work function of 4.35 eV for Cr₃C₂ and Cr–As nearest across (its joined cell's furthest atom, of As, moved 1.25 Å; less sure, for charge in r²SCAN's own bands, a negative barrier and a rearranged joined cell)"], "bonding": "shortest distance across 2.39 Å (Cr–As, the film's atom first); contacts within 1.17 times their covalent radii and 0.7 Å of both atoms' shortest: Cr–As 8.2 per nm² at 2.39–2.46 Å, Cr–Sn 5.5 per nm² at 2.64–2.94 Å, Cr–Cd 5.5 per nm² at 2.80–3.10 Å", "structure": {"cell_A": [[6.121, 0.0, 0.0], [0.0, 11.989, 0.0], [0.0, 0.0, 50.4]], "symbols": "As As Cd Cd Sn Sn As As As As Cd Cd Sn Sn As As As As Cd Cd Sn Sn As As As As Cd Cd Sn Sn As As As As Cd Cd Sn Sn As As As As Cd Cd Sn Sn As As As As Cd Cd Sn Sn As As As As Cd Cd Sn Sn As As C Cr Cr C Cr Cr C C Cr Cr C Cr Cr C Cr Cr C C Cr Cr C Cr Cr C Cr Cr C C Cr Cr C Cr Cr C Cr Cr C C Cr Cr C Cr Cr C Cr Cr C C Cr Cr C Cr Cr C Cr Cr C C Cr Cr C Cr Cr C Cr Cr C C Cr Cr C Cr Cr C Cr Cr C C Cr Cr C Cr Cr C Cr Cr C C Cr Cr C Cr Cr C Cr Cr C C Cr Cr", "substrate_atoms": 64, "positions_from_the_learned_potential_A": [[5.05, 0.55, 7.55], [0.71, 10.83, 7.67], [5.69, 2.39, 9.32], [3.65, 6.8, 9.53], [5.61, 8.91, 9.18], [2.97, 11.75, 9.14], [4.46, 10.51, 10.9], [1.38, 7.63, 10.56], [1.67, 1.54, 10.6], [4.61, 4.51, 10.55], [2.96, 8.92, 12.26], [0.07, 0.07, 12.16], [3.08, 3.05, 12.16], [0.05, 5.99, 12.13], [1.53, 4.5, 13.67], [4.56, 1.5, 13.7], [4.62, 7.49, 13.7], [1.53, 10.49, 13.73], [6.12, 3.0, 15.23], [3.06, 5.99, 15.23], [6.12, 8.99, 15.23], [3.06, 0.0, 15.23], [4.59, 10.49, 16.73], [1.5, 7.49, 16.76], [1.56, 1.5, 16.76], [4.59, 4.5, 16.79], [3.06, 8.99, 18.29], [6.12, 0.0, 18.29], [3.06, 3.0, 18.29], [6.12, 5.99, 18.29], [1.53, 4.5, 19.79], [4.56, 1.5, 19.82], [4.62, 7.49, 19.82], [1.53, 10.49, 19.85], [6.12, 3.0, 21.35], [3.06, 5.99, 21.35], [6.12, 8.99, 21.35], [3.06, 0.0, 21.35], [4.59, 10.49, 22.86], [1.5, 7.49, 22.88], [1.56, 1.5, 22.88], [4.59, 4.5, 22.91], [3.06, 8.99, 24.41], [6.12, 0.0, 24.41], [3.06, 3.0, 24.41], [6.12, 5.99, 24.41], [1.53, 4.5, 25.92], [4.56, 1.5, 25.94], [4.62, 7.49, 25.94], [1.53, 10.49, 25.97], [0.22, 2.84, 27.47], [3.11, 5.93, 27.45], [6.08, 9.04, 27.48], [3.0, 0.03, 27.48], [4.48, 10.53, 29.01], [1.5, 7.45, 28.86], [1.71, 1.5, 29.27], [4.73, 4.35, 28.85], [2.88, 8.94, 30.58], [5.82, 0.32, 30.63], [3.84, 2.56, 30.62], [6.0, 6.02, 30.43], [2.37, 5.02, 31.17], [0.07, 9.59, 31.23], [0.67, 10.03, 42.85], [2.51, 9.44, 42.68], [0.16, 8.28, 42.3], [3.1, 11.23, 42.1], [0.98, 10.2, 40.74], [3.44, 9.9, 40.52], [0.34, 8.37, 40.31], [2.33, 10.85, 39.12], [5.38, 9.34, 38.92], [1.74, 9.05, 38.53], [5.85, 8.07, 37.4], [2.63, 11.0, 37.09], [0.16, 9.79, 36.55], [2.16, 9.26, 36.3], [5.41, 7.86, 35.11], [1.7, 10.53, 34.74], [6.03, 9.65, 34.49], [2.9, 9.62, 33.5], [1.06, 8.72, 33.2], [3.48, 11.42, 33.01], [5.57, 0.44, 42.85], [1.28, 11.84, 42.68], [5.06, 10.67, 42.3], [1.88, 1.64, 42.1], [5.88, 0.6, 40.74], [2.22, 0.3, 40.52], [5.24, 10.76, 40.31], [1.11, 1.26, 39.12], [4.16, 11.74, 38.92], [0.51, 11.45, 38.53], [4.63, 10.47, 37.4], [1.4, 1.4, 37.08], [5.05, 0.19, 36.52], [0.94, 11.67, 36.27], [4.21, 10.26, 35.08], [0.47, 0.94, 34.7], [4.82, 0.1, 34.45], [1.65, 11.99, 33.42], [5.95, 11.07, 33.16], [2.21, 1.79, 32.98], [4.34, 2.84, 42.85], [0.06, 2.25, 42.68], [3.83, 1.08, 42.3], [0.65, 4.03, 42.1], [4.65, 3.0, 40.74], [0.99, 2.7, 40.52], [4.01, 1.17, 40.31], [6.01, 3.66, 39.12], [2.93, 2.14, 38.92], [5.41, 1.86, 38.53], [3.41, 0.88, 37.4], [0.17, 3.79, 37.08], [3.81, 2.58, 36.52], [5.84, 2.07, 36.25], [2.96, 0.66, 35.07], [5.35, 3.32, 34.7], [3.58, 2.46, 34.42], [0.42, 2.41, 33.41], [4.71, 1.51, 33.04], [0.93, 4.21, 32.95], [3.12, 5.24, 42.85], [4.95, 4.65, 42.68], [2.61, 3.48, 42.3], [5.55, 6.43, 42.1], [3.43, 5.4, 40.74], [5.89, 5.1, 40.52], [2.79, 3.57, 40.31], [4.78, 6.06, 39.12], [1.71, 4.54, 38.92], [4.18, 4.25, 38.53], [2.18, 3.27, 37.4], [5.08, 6.19, 37.09], [2.59, 4.97, 36.53], [4.61, 4.45, 36.27], [1.73, 3.06, 35.05], [4.14, 5.72, 34.73], [2.34, 4.87, 34.46], [5.29, 4.82, 33.46], [3.45, 3.94, 33.11], [5.91, 6.6, 32.98], [1.89, 7.63, 42.85], [3.73, 7.04, 42.68], [1.38, 5.88, 42.3], [4.32, 8.83, 42.1], [2.2, 7.8, 40.74], [4.66, 7.5, 40.52], [1.56, 5.97, 40.31], [3.56, 8.46, 39.12], [0.48, 6.94, 38.92], [2.96, 6.65, 38.53], [0.95, 5.66, 37.4], [3.86, 8.6, 37.1], [1.37, 7.38, 36.55], [3.38, 6.86, 36.3], [0.51, 5.45, 35.09], [2.93, 8.13, 34.76], [1.12, 7.25, 34.5], [4.14, 7.21, 33.5], [2.29, 6.34, 33.17], [4.59, 8.96, 32.91]], "relaxed_positions_A": [[5.05, 0.55, 7.55], [0.71, 10.83, 7.67], [5.69, 2.39, 9.32], [3.65, 6.8, 9.53], [5.61, 8.91, 9.18], [2.97, 11.75, 9.14], [4.46, 10.51, 10.9], [1.38, 7.63, 10.56], [1.67, 1.54, 10.6], [4.61, 4.51, 10.55], [2.96, 8.92, 12.26], [0.07, 0.07, 12.16], [3.08, 3.05, 12.16], [0.05, 5.99, 12.13], [1.53, 4.5, 13.67], [4.56, 1.5, 13.7], [4.62, 7.49, 13.7], [1.53, 10.49, 13.73], [6.12, 3.0, 15.23], [3.06, 5.99, 15.23], [6.12, 8.99, 15.23], [3.06, 0.0, 15.23], [4.59, 10.49, 16.73], [1.5, 7.49, 16.76], [1.56, 1.5, 16.76], [4.59, 4.5, 16.79], [3.06, 8.99, 18.29], [6.12, 0.0, 18.29], [3.06, 3.0, 18.29], [6.12, 5.99, 18.29], [1.53, 4.5, 19.79], [4.56, 1.5, 19.82], [4.62, 7.49, 19.82], [1.53, 10.49, 19.85], [6.12, 3.0, 21.35], [3.06, 5.99, 21.35], [6.12, 8.99, 21.35], [3.06, 0.0, 21.35], [4.59, 10.49, 22.86], [1.5, 7.49, 22.88], [1.56, 1.5, 22.88], [4.59, 4.5, 22.91], [3.06, 8.99, 24.41], [6.12, 0.0, 24.41], [3.06, 3.0, 24.41], [6.12, 5.99, 24.41], [1.53, 4.5, 25.92], [4.56, 1.5, 25.94], [4.62, 7.49, 25.94], [1.53, 10.49, 25.97], [0.22, 2.84, 27.48], [3.15, 5.89, 27.46], [6.08, 9.05, 27.46], [3.0, 0.03, 27.48], [4.46, 10.49, 29.0], [1.52, 7.47, 28.84], [1.72, 1.49, 29.26], [4.74, 4.33, 28.94], [2.84, 8.86, 30.68], [5.85, 0.3, 30.65], [3.82, 2.49, 30.69], [6.08, 6.04, 30.43], [2.37, 4.97, 31.19], [-0.03, 9.55, 31.24], [0.66, 10.03, 42.88], [2.49, 9.44, 42.71], [0.15, 8.27, 42.33], [3.09, 11.22, 42.13], [0.97, 10.19, 40.77], [3.43, 9.89, 40.55], [0.33, 8.36, 40.34], [2.32, 10.85, 39.15], [5.37, 9.33, 38.95], [1.72, 9.05, 38.56], [5.8, 8.05, 37.42], [2.6, 10.98, 37.12], [0.13, 9.77, 36.58], [2.11, 9.24, 36.34], [5.41, 7.88, 35.13], [1.67, 10.52, 34.79], [6.03, 9.65, 34.51], [2.91, 9.65, 33.6], [1.05, 8.68, 33.2], [3.42, 11.41, 33.01], [5.55, 0.44, 42.88], [1.27, 11.84, 42.71], [5.04, 10.67, 42.33], [1.86, 1.63, 42.13], [5.86, 0.6, 40.77], [2.2, 0.3, 40.55], [5.22, 10.76, 40.34], [1.1, 1.26, 39.15], [4.14, 11.73, 38.95], [0.5, 11.44, 38.56], [4.59, 10.46, 37.42], [1.37, 1.39, 37.12], [5.01, 0.18, 36.56], [0.91, 11.66, 36.3], [4.22, 10.27, 35.1], [0.45, 0.94, 34.75], [4.82, 0.07, 34.46], [1.63, 11.99, 33.45], [5.96, 11.07, 33.17], [2.18, 1.8, 33.04], [4.33, 2.84, 42.88], [0.04, 2.25, 42.71], [3.82, 1.08, 42.33], [0.64, 4.03, 42.13], [4.64, 3.0, 40.77], [0.98, 2.7, 40.55], [4.0, 1.17, 40.34], [5.99, 3.66, 39.15], [2.92, 2.14, 38.95], [5.4, 1.85, 38.56], [3.37, 0.86, 37.42], [0.13, 3.77, 37.12], [3.78, 2.57, 36.55], [5.81, 2.05, 36.28], [2.98, 0.66, 35.06], [5.33, 3.32, 34.75], [3.58, 2.47, 34.47], [0.38, 2.39, 33.39], [4.72, 1.53, 33.1], [0.96, 4.19, 33.05], [3.11, 5.23, 42.88], [4.94, 4.64, 42.71], [2.6, 3.48, 42.33], [5.54, 6.43, 42.13], [3.42, 5.4, 40.77], [5.88, 5.1, 40.55], [2.78, 3.57, 40.34], [4.77, 6.06, 39.15], [1.7, 4.54, 38.95], [4.17, 4.25, 38.56], [2.14, 3.26, 37.42], [5.03, 6.17, 37.12], [2.55, 4.96, 36.56], [4.57, 4.44, 36.3], [1.74, 3.05, 35.06], [4.11, 5.72, 34.79], [2.35, 4.89, 34.49], [5.33, 4.83, 33.53], [3.46, 3.95, 33.14], [5.88, 6.58, 33.0], [1.88, 7.63, 42.88], [3.72, 7.04, 42.71], [1.37, 5.88, 42.33], [4.31, 8.83, 42.13], [2.19, 7.79, 40.77], [4.65, 7.49, 40.55], [1.55, 5.97, 40.34], [3.55, 8.45, 39.15], [0.47, 6.94, 38.95], [2.95, 6.65, 38.56], [0.9, 5.64, 37.42], [3.82, 8.58, 37.12], [1.34, 7.37, 36.59], [3.34, 6.84, 36.33], [0.51, 5.46, 35.1], [2.89, 8.12, 34.81], [1.09, 7.25, 34.54], [4.12, 7.22, 33.55], [2.26, 6.38, 33.16], [4.52, 8.94, 32.93]], "largest_force_eV_per_A": 0.012}, "notes_on_the_results": {"known_limit": "Against measurements of liquid metals on crystals with a gap, this method's works of separation did worse than predicting no change. They are those of ideal, clean faces, and can be many times the measured ones, above all on diamond, SiC and nitrides. Our DFT code often warns that a k-mesh, which is shifted off Γ, lacks the crystal's symmetry. For 107 bulk crystals with that warning, the HSE06 gaps were within 0.1 eV of VASP's. Its effect on the slabs is untested. ", "warnings": ["CdSnAs₂'s bare levels, and so the dipole, are those of its partly filled plane, and may be far from a real surface's. So may the line-up, where the crystals hardly bond.", "r²SCAN inverts CdSnAs₂'s bands, at least with spin–orbit coupling, so its shifts are those of its p and s levels at Γ, which were told apart once beforehand. Its edges are less sure for that.", "The Fermi level has reached r²SCAN's own conduction band, whose carriers hold it back, so the barriers are less sure. The edges are read just behind the relaxed atoms.", "A negative barrier's size isn't reliable, since the edges were corrected after the charge had settled, and the k-mesh misses the band's extremum. It means that there is little or no barrier, and that the other is about the gap.", "The joined cell has rearranged, moving an atom of As in CdSnAs₂ by 2.7 Å, and another search could end elsewhere."]}, "run_times": ["structure search with the learned potential PET-MAD and D3 (164 atoms): 492 s on 16 vCPUs (AMD EPYC).", "r²SCAN+rVV10 potentials and edges of a bulk crystal in our DFT code (8 atoms): 7 s on 16 vCPUs (AMD EPYC).", "HSE06 band edges of a bulk crystal in our DFT code (8 atoms): 13 s on 16 vCPUs (AMD EPYC).", "r²SCAN+rVV10 relaxation of a slab in our DFT code, 5 runs (64 to 164 atoms): 77 to 2,024 s each on 16 vCPUs (AMD EPYC, Intel Xeon).", "r²SCAN+rVV10 single point of a slab in our DFT code, 2 runs (164 atoms): 473 to 507 s each on 60 vCPUs (Intel Xeon).", "r²SCAN+rVV10 single point of a slab in our DFT code, 3 runs (64 to 100 atoms): 162 to 243 s each on 16 vCPUs (Intel Xeon)."]}